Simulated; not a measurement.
{"property": "nucleation of a metal on a surface: a small cluster, flat against heaped", "metal": "Sb", "atoms": 3, "substrate": "bare β-Mo₂N(001)", "series": ["Sb clusters on bare β-Mo₂N(001), by the number of atoms", "Clusters of 3 atoms on bare β-Mo₂N(001), by the metal", "Clusters of 3 Sb atoms, by the substrate"], "slab": "The slab was cut from the bulk crystal, with 4 atomic layers. The lowest 2 are held at the bulk's places. Its cell has 96 atoms. In r²SCAN+rVV10 this slab is slightly lower with weak magnetic moments, which may be an artefact of the functional.", "method": "Plane-wave PAW DFT, with a dipole correction, a 3×3 k-mesh and 0.15 eV of Gaussian smearing, from which the energies are extrapolated to none. PBEsol (cutoff 510 eV) chose the structures. r²SCAN+rVV10 (510 eV) and RPBE (510 eV) relaxed those again wherever they give a value, with no wider search. All are on r²SCAN+rVV10's lattice. In the DFT code each final energy had a search for lower electronic states with collinear spins, which doesn't try every magnetic order. There is no spin–orbit, zero-point or thermal term, and no vibrations were calculated. The free atom is in each method's lowest state, which needn't be the real atom's.", "search": "The learned potentials PET-MAD-S v1.6.0 and PET-OMat-S v1.0.0 (with D3) and a third one relaxed 370 random, grown and altered starts, and any that split or came within 4.3 Å of its periodic image was dropped. PBEsol at 450 eV on a 2×2 k-mesh shifted off Γ began to relax 10 of their low structures, and went on with 5, of which 2 had the full settings. A potential also chose some of the relaxations' steps, but every structure here ends on DFT's own forces (at most 0.06 eV/Å, or 0.08 in the other relaxed methods).", "definitions": "A cluster is heaped if an atom sits on top of others, or stands over 1.2 Å above one and clearly further from the slab, so an upright one counts. Any other is called flat, and can be tilted, puckered or even three-dimensional. Either may be a saddle. One under which a bond of the slab has parted counts apart, as reacted. Reactions, alloying and defects weren't searched for. But for their difference, the energies are of the lower of flat and heaped, and a positive binding is a gain.", "known_errors": "This method missed our own marks against measurements. In r²SCAN+rVV10, dimers' binding on metals had a median error of 47% (0.09 eV; always guessing the measured median gives 34%), too strong in 6 of 14, with the right sign in 10 of 11 changes over 0.1 eV. Lone atoms' binding, nearly all on metals, had a median error of 26% (0.53 eV; always guessing the measured median gives 15%), too strong in 21 of 26, with the right sign in 48 of 62 changes over 0.1 eV. Whether the flat cluster of six is the lower gave the observed wetting in 50 of 59 pairs, and wrongly said 'wets' in 9 and 'does not wet' in 0, while guessing that metals alone are wetted gets 50. No nitride, silica or passivated face was among these. A search of twice the effort from another seed, on 25 random pairs of this sort, ended over 0.1 eV lower for 8 of 129 structures and as much higher for 1 (by at most 1.2 eV, or 11% of that one's binding against free atoms). It found 6 forms that the first hadn't, and missed 3. With a denser mesh (and a metal one layer thicker) or a wider sheet, the binding per atom of 12 clusters of four against free atoms moved by at most 0.09 eV (2%). Heaped less flat moved by at most 0.11 eV (10% of its mean size), but for one case whose new search missed the lowest heap, by 2.0 eV.", "doubts": ["Some of these results are doubtful; see the notes after them."], "energies_eV": {"binding per atom, against lone adatoms": {"PBEsol": -0.61, "r²SCAN+rVV10": -0.65, "RPBE": -0.59}, "binding of the last atom, against a lone adatom": {"PBEsol": -0.12, "r²SCAN+rVV10": -0.19, "RPBE": -0.18}, "binding per atom, against free atoms": {"PBEsol": 4.31, "r²SCAN+rVV10": 4.07, "RPBE": 3.23}}, "agreement_on_the_sign": {"binding per atom, against lone adatoms": "all 3 methods agree"}, "forms_not_found": {"heaped": "Of the heaped structures that PBEsol followed, 1 became flat and 1 fell apart."}, "structures_in_PBEsol": {"surface_cell_ang": [[12.01, 0.0], [0.0, 12.01]], "flat": {"shape": "planar", "raised_atoms": 0, "distances_between_neighbours_ang": [3.39, 3.39], "each_atom's_nearest_in_the_slab_ang": ["N 2.35", "Mo 2.82, Mo 2.83, Mo 2.83, Mo 2.94", "Mo 2.82, Mo 2.83, Mo 2.83, Mo 2.94"], "heights_over_the_clean_slab's_highest_atom_but_H_ang": [1.92, 1.67, 1.67], "largest_move_of_a_slab_atom_but_H_ang": 0.34, "bader_charge_e": -0.43, "atoms'_Hirshfeld_moments_muB": [0.0, 0.0, 0.0], "moment_of_the_cell_muB": 0.0, "work_function_eV": 4.25, "binding_within_the_cluster_lifted_off_and_frozen_eV": 2.66, "binding_of_that_frozen_cluster_to_the_slab_eV": 10.28, "distance_to_its_periodic_image_ang": 8.7, "atoms_from_its_middle_ang": ["Sb -1.26 -1.26 0.17", "Sb 2.09 -0.83 -0.08", "Sb -0.83 2.09 -0.08"], "nearest_slab_atoms_ang": ["N -0.79 -0.80 -2.09", "Mo -2.44 -2.44 -2.00", "Mo 0.84 0.84 -1.99", "Mo -2.29 3.57 -2.00", "Mo 3.57 -2.29 -2.00", "Mo -2.26 0.68 -2.08", "Mo 0.68 -2.26 -2.08", "Mo 3.67 0.62 -2.09", "Mo 0.62 3.67 -2.09"]}}, "lone_adatom": {"binding_against_the_free_atom_eV": {"PBEsol": 4.93, "r²SCAN+rVV10": 4.72, "RPBE": 3.83}, "in_PBEsol": {"each_atom's_nearest_in_the_slab_ang": ["Mo 2.79, Mo 2.79, Mo 2.83, Mo 2.83"], "heights_over_the_clean_slab's_highest_atom_but_H_ang": [1.61], "largest_move_of_a_slab_atom_but_H_ang": 0.08, "bader_charge_e": -0.35, "atoms'_Hirshfeld_moments_muB": [0.0], "moment_of_the_cell_muB": 0.0, "work_function_eV": 4.17}}, "free_atom's_unpaired_electrons": {"PBEsol": 3.0, "r²SCAN+rVV10": 3.0, "RPBE": 3.0}, "clean_slab_in_PBEsol": {"work_function_eV": 3.91}, "other_runs": "Those of the lone adatom, the clean slab and the other references are in this pair's record of two atoms, and each smaller cluster's in its own.", "notes_on_the_results": {"doubts": ["The clean slab is magnetic in r²SCAN+rVV10, which may be an artefact, and the energies there include whatever of that magnetism the metal quenches."]}, "run_times": ["relaxations with a learned potential, and not DFT, 3 runs (99 atoms): 1 to 18 s each on one shared H100.", "search for a cluster's structures on the learned potential PET-MAD-S v1.6.0 (99 atoms): 692 s on 8 vCPUs (AMD EPYC).", "search for a cluster's structures on the learned potential PET-OMat-S v1.0.0 (99 atoms): 457 s on 8 vCPUs (AMD EPYC).", "PBEsol points of a first look at a cluster, in the DFT code, 4 runs (99 atoms): 72 to 198 s each on 8 vCPUs (AMD EPYC, AMD EPYC 9755, Intel Xeon).", "PBEsol points of a first look at a cluster (first steps chosen on PET-MAD-S v1.6.0, corrected to them), in the DFT code, 4 runs (99 atoms): 114 to 832 s each on 8 vCPUs (AMD EPYC, AMD EPYC 9755, Intel Xeon).", "PBEsol points of a first look at a cluster (first steps chosen on PET-OMat-S v1.0.0, corrected to them), in the DFT code, 2 runs (99 atoms): 95 to 130 s each on 8 vCPUs (AMD EPYC, AMD EPYC 9755).", "PBEsol points that relax a cluster (first steps chosen on PET-OMat-S v1.0.0, corrected to them), in the DFT code, 2 runs (99 atoms): 81 to 3,112 s each on 8 vCPUs (AMD EPYC, Intel Xeon).", "PBEsol points that relax a cluster, in the DFT code, 3 runs (99 atoms): 72 to 249 s each on 8 vCPUs (AMD EPYC).", "PBEsol points that relax a cluster, with the search for lower states (first steps chosen on PET-OMat-S v1.0.0, corrected to them), in the DFT code (99 atoms): 253 s on 32 vCPUs (AMD EPYC).", "PBEsol points that relax a cluster, with the search for lower states, in the DFT code (99 atoms): 414 s on 32 vCPUs (AMD EPYC).", "r²SCAN+rVV10 points that relax a cluster, with the search for lower states (first steps chosen on PET-OMat-S v1.0.0, corrected to them), in the DFT code (99 atoms): 2,688 s on 32 vCPUs (Intel Xeon).", "RPBE points that relax a cluster, with the search for lower states (first steps chosen on PET-OMat-S v1.0.0, corrected to them), in the DFT code (99 atoms): 355 s on 32 vCPUs (AMD EPYC).", "PBEsol single points of a cluster lifted off its slab, with the search for lower states, in the DFT code (3 atoms): 135 s on 8 vCPUs (Intel Xeon)."]}